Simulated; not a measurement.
{"film": "amorphous In–Zn oxide (In:Zn = 1:5)", "defect": "an added N₂ molecule", "series": "N₂ molecules in amorphous In–Zn oxide (In:Zn = 1:5), from site to site", "method": "Plane-wave PAW DFT in our DFT code, at the one k-point (¼, ¼, ¼) and at the film's own fixed lattice. r²SCAN found the structures, with the middle of a smooth cutoff at 330 eV in the searches and then at 540 eV. HSE06, DD-PBE0 and HISS are single points at those structures, at 510 eV. DD-PBE0 has 1/ε∞ = 0.253 of exact exchange, by the film's calculated ε∞, and HISS is a double range-separated hybrid. An even number of electrons was relaxed without spin, and then tested for a lower magnetic state in r²SCAN, but not in the hybrids. \"HSE06, relaxed\" is no single point, but has each structure converged again in HSE06. At each charge DFT relaxed starting structures about the site. Where a first round of those gave a form of the wanted sort, with an even number of electrons, a learned potential proposed more. The lowest form of that sort was taken, which needn't be the lowest in the cell. Where hops were searched, it then settled, step by step, into any lower minimum that it reaches with its charge kept, either over less than 0.2 eV or, if that minimum is no hop away, by a way no higher than its lowest hop. The film wasn't annealed about it. Only whole, neutral N₂ was searched. The first starts lay within about 3.5 Å of the chosen O, and were followed wherever they relaxed to. No dispersion correction was added, which would lower a molecule's energy in the film. Its turning and rattling are treated as harmonic vibrations, which is crude in a wide void. A formation energy counts from the free molecule at rest. The edges are from a 2×2×2 mesh through Γ. Electrons that spread over more than a quarter of the atoms are the band's, and give no value. Atoms' charges and spins, lengths and harmonic wavenumbers are r²SCAN's, the last with all but the defect's own atoms held. A free energy adds the ideal gases, those atoms' modes and an O₂'s spin states, less the chosen O's three modes for each O of the film that those atoms include or replace, and no other change in the film's vibrations or edges. To see whether the glass itself had relaxed, each of r²SCAN's forms was undone and relaxed, which can miss a gain. A form one hop away wasn't, and may include one. It's the end of a hop that was recorded, and others may end lower. In, Ga and Zn count as bonded to O, F or N within 2.65, 2.35 and 2.5 Å, and to Cl within 0.35 more. Two anions are bonded within 2.1 Å, or 2.3 with Cl. A metal's count of O leaves out an added O₂. Its bond to O is broken or made if it passes that length by 0.15 Å on both sides. Coordinates are in Å from the middle of the defect's anions, or from the O that has most of a lone hole, as are a form's distances to the chosen site and to other forms. The film's change leaves out any atom that is added or taken out, with its bonds.", "film's_making": "The film is modelled by 6 cubic, periodic and stoichiometric cells of 150 atoms, with no surface and no hydrogen of their own. A learned potential cooled each from a melt, at 30 K/ps from 1,900 to 700 K, at no pressure. Most compositions were cooled more slowly, but those like this one then tend to crystallise. 2 more of this film's cells were dropped for beginning to crystallise. r²SCAN relaxed the cells to zero pressure, though a cube keeps a shear stress of about 1 GPa, and aged them: it put a vacancy (neutral, and +2) or a proton at each O, or a hydride beside each metal atom, relaxed, undid that and relaxed again, and kept any form that was over 0.04 eV lower with no O–O or metal–metal bond. A wider search can still find lower ones. A sputtered or ALD film isn't made so, and its structure may differ.", "known_errors": "At 30 sites of ten such defects in three compositions, r²SCAN's search was repeated with up to twice the starts and other random shakes. Of their 55 forms, 51 kept their energy within 0.05 eV. The other four differed by 0.3 to 0.5 eV (20 to 35% of r²SCAN's mean gap), two each way, so a search can miss a lower form. In cells four times as large, relaxed again in r²SCAN at the lower cutoff and with no new search, 55 formation energies moved by 0.13 eV, and 39 levels by 0.12 (root mean squares; both about 9% of that gap). Those of charged added O, of two holes and of two trapped electrons moved by up to 0.5. At the same structures, 16 r²SCAN levels differed in VASP by 0.04 eV, and 47 formation energies by 0.08 (root mean squares; 3 and 6% of that gap).", "lab_check": "No energy or level of this defect in an amorphous film was compared with a measurement, so those and their trends with composition are unchecked.", "cell": {"atoms": "In12 Zn60 O78", "side_Å": 12.22, "film's_density_g/cm³": 5.92}, "site": "cell 6, site 131, an O that was chosen beside its cell's widest void", "cell's_gap_eV": {"r²SCAN": 0.99, "HSE06": 2.12, "DD-PBE0": 2.84, "HISS": 3.03, "HSE06, relaxed": 2.14}, "charges": [{"charge": "0", "starting_structures": "27", "it_is": "an N₂ molecule", "bonds": ["N–N at 1.099 Å"], "its_anions": [{"atom": "N", "its_metals_(and_how_many_O_each_has)": "none", "Bader_charge_e": 0.0}, {"atom": "N", "its_metals_(and_how_many_O_each_has)": "Zn at 2.21 Å (3 O)", "Bader_charge_e": -0.14}], "from_the_chosen_site_Å": 1.95, "film's_change": {"furthest_move": "O by 0.75 Å", "move_over_0.5_Å": "2 O and 1 Zn", "bonds_broken": "1 Zn–O", "bonds_made": "1 In–O and 4 Zn–O"}, "atoms_within_3.5_Å_xyz": "N 0.15 0.33 0.42; N -0.15 -0.33 -0.42; Zn 1.08 -1.92 1.32; O -0.43 2.58 -0.18; Zn -1.65 -1.57 -1.45; O -0.80 -2.34 1.47; Zn 1.45 2.53 0.09; O 1.94 -2.20 -0.41; Zn -1.75 2.00 -1.40; O -2.42 0.20 -1.93; O 2.55 -0.66 1.70; O -1.41 -0.14 2.80; Zn 1.41 -1.97 -2.24; O 2.92 1.41 -0.75; Zn 3.29 -0.53 -0.42; Zn -0.29 1.49 3.00; O 1.33 2.27 2.17", "its_own_atoms'_wavenumbers_cm⁻¹": [2318, 280, 245, 218, 131, 108], "formation_energy_eV": {"r²SCAN": 1.22, "HSE06": 1.71, "DD-PBE0": 1.69, "HISS": 1.56, "HSE06, relaxed": 1.69}, "to_add_for_a_free_energy_eV": {"against": "1 bar of N₂"}}], "note_on_the_runs": "A run of rough relaxations has up to four, with the time of all and the steps of the longest.", "run_times": ["rough r²SCAN relaxations of a search, in our DFT code, 8 runs (150 to 152 atoms): 94 to 1,578 s each on 4 vCPUs (AMD EPYC, Intel Xeon).", "relaxations with a learned potential, and not DFT (152 atoms): 6 s on one shared H100.", "r²SCAN relaxation and single point, in our DFT code, 2 runs (150 to 152 atoms): 115 to 164 s each on 8 vCPUs (AMD EPYC).", "single points in HSE06, DD-PBE0, HISS, with the search for lower states, in our DFT code (152 atoms): 38 s on one H100.", "HSE06 relaxation and single point, in our DFT code (152 atoms): 22 s on one H100.", "r²SCAN force constants by finite differences, in our DFT code, 2 runs (150 to 152 atoms): 468 to 532 s each on 8 vCPUs (Intel Xeon).", "the molecule N₂ in each method, with its modes, in our DFT code (2 atoms): 181 s on 8 vCPUs (AMD EPYC).", "rough r²SCAN relaxations of a search, in our DFT code (150 atoms): 28 s on 8 vCPUs (AMD EPYC).", "single points in HSE06, DD-PBE0, HISS, with the search for lower states, in our DFT code (150 atoms): 672 s on 16 vCPUs (Intel Xeon).", "HSE06 relaxation and single point, in our DFT code (150 atoms): 268 s on 16 vCPUs (AMD EPYC).", "single points in r²SCAN, HSE06, DD-PBE0, HISS, with the search for lower states, in our DFT code (150 atoms): 3,629 s on 16 vCPUs (AMD EPYC).", "single points in HSE06, with the search for lower states, in our DFT code (150 atoms): 1,256 s on 16 vCPUs (AMD EPYC)."]}